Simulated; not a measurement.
{"material": "I4/mcm CuAl₂(110) on Cmc2₁ Cs₂S₃(110)", "family": "metals on semiconductors and insulators", "design": {"substrate": "Cs2S3", "film": "CuAl2", "fit": 1}, "method": "One abrupt interface between two stoichiometric slabs in vacuum, at 0 K, with the film strained to the substrate. Indices are on the axes of each space group's standard setting. Each crystal was relaxed beforehand in r²SCAN+rVV10 in VASP. The learned potential PET-MAD ranked its faces and endings, and with D3 chose the arrangement, and but for magnetic metals and some other magnets set the film's thinning and inner displacements and each slab's far face, which DFT holds as they are. r²SCAN+rVV10 in our DFT code (PAW, 480 eV, dipole correction) relaxed up to 6 Å on each side of the interface, and the same atoms of each slab alone, for up to three pairs of endings. The values are those of the pair with the highest work of separation less the cost of its two cuts, which is the potential's less what the bare slabs gain in DFT. Band edges are those of the unstrained bulk crystals in HSE06, plus any spin–orbit shift from r²SCAN in VASP, lined up by the atoms' potentials in each slab's middle, and followed to the interface along any field there.", "check_against_measurements": {"summary": "The barriers were compared with published measurements on 249 pairs, whatever face was measured and with a pair's two barriers related by its measured gap, and were 0.45 eV off for electrons and 0.53 for holes (root mean square), with the largest misses on wide gaps. Their differences between two substrates under one metal beat predicting none, though for electrons only narrowly without the gaps of over 5 eV, but those between two metals on one substrate didn't: they were 0.44 eV off against 0.38, though 70% of those measured at 0.2 eV or more had the right sign. The works were compared with those of 62 pairs, mostly from liquid drops on ceramics or glass and then raised by 28% (the median by which the solid metals' calculated surface energies exceed their liquids' measured surface tensions), and were 0.76 J/m² too high on average, most of all on nitrides, SiC and diamond, and their differences were worse than predicting none (1.04 against 0.54 J/m²). The dipole is unchecked. Where two metals' barriers were calculated to differ by 0.65 eV or more, the measured difference was typically a third of that, so a ranking of metals is the calculation's, and may not hold in real contacts. The 25 electron barriers that were calculated at 0.6 eV or less, with 1.5 eV or more for holes, were 0.5 eV too low on average. About a fifth of the library was added after this comparison: most of its magnets, ordered alloys and semimetals, every crystal of over 24 atoms, and those with Pr, Nd or a noble gas. Eleven electron barriers with those metals, seven of them Cr's, were then 0.77 eV off, or 0.43 without Cr on BN, which was 2.2 eV too low. Three more were stopped unfinished.", "properties": {"electron barrier": {"bar": "missed, with an error in a change of substrate of 0.63 eV, against a bar of 0.40 and 1.31 for predicting no change", "least_change_taken_as_resolved": "0.65 eV"}, "hole barrier": {"bar": "missed, with an error in a change of substrate of 0.80 eV, against a bar of 0.40 and 1.71 for predicting no change", "least_change_taken_as_resolved": "0.8 eV"}}, "failed": {"a barrier's change between two metals on one substrate": "an error of 0.44 eV, against a bar of 0.40 and 0.38 for predicting no change", "work of separation": "an error in a change of 1.04 J/m², against a bar of 0.45 and 0.54 for predicting no change"}}, "known_limit": "Against measurements of liquid metals on crystals with a gap, this method's works of separation did worse than predicting no change. They are those of ideal, clean faces, and can be many times the measured ones, above all on diamond, SiC and nitrides.", "warnings": ["Nothing tests how far the two crystals would react in time, or whether this interface could be grown. Other faces, endings or oxygen contents can give very different values."], "caution": "Some of these results are doubtful; see the notes after them.", "substrate": {"formula": "Cs2S3", "space_group": "Cmc2_1", "lattice_lengths_A": [7.67, 10.953, 7.985], "face": "(110)", "cells_in_the_ending": 1, "outer_planes_before_relaxing": "CsS, S at 1.4 Å, Cs at 2.1 Å, S at 2.4 Å", "on_the_relaxed_bare_face": "each element's outermost atom lies at a depth of 0.0 Å for Cs and 0.0 Å for S", "hse06_gap_eV": 2.42, "r2scan_rvv10_gap_without_spin_orbit_coupling_eV": 1.62, "spin_orbit_coupling_included": true, "bare_ionisation_energy_eV": 3.89, "bare_electron_affinity_eV": 1.48}, "film": {"formula": "CuAl2", "space_group": "I4/mcm", "lattice_lengths_A": [5.99, 5.99, 4.791], "face": "(110)", "cells_in_the_ending": 1, "outer_planes_before_relaxing": "Al₂, Al at 1.3 Å, Cu₂ at 2.1 Å, Al at 2.9 Å", "on_the_relaxed_bare_face": "each element's outermost atom lies at a depth of 0.0 Å for Al and 2.1 Å for Cu", "note": "The lattice lengths are the unstrained crystal's, and the bare levels the strained film's.", "bare_work_function_eV": 4.53}, "fit": "8 cells of CuAl₂(110) on 3 of Cs₂S₃(110), with [1-13] along [001], in 160.2 Å² and 234 atoms; the film is strained by +3.2% and −4.4% in the plane and +0.6% along its normal", "values": {"electron_barrier_eV": 1.91, "hole_barrier_eV": 0.51, "work_of_separation_J_per_m2": 0.67, "shortest_distance_across_A": 2.26, "interface_dipole_eV": 1.15}, "standard_errors": {}, "definitions": {"electron_barrier_eV": "The substrate's conduction edge less the Fermi level.", "hole_barrier_eV": "The Fermi level less the substrate's valence edge.", "work_of_separation_J_per_m2": "The energy to part the interface into two relaxed slabs, with the film still strained.", "shortest_distance_across_A": "The shortest distance between an atom of the substrate and one of the film.", "interface_dipole_eV": "How far joining raises the film's levels against the substrate's, from where a common vacuum level puts them."}, "search": ["the learned potential PET-MAD, with D3's dispersion, relaxed 32 placings of 2 pairs of endings, and has a work of separation of 0.73 J/m² for this one", "Cs₂S₃ ends, before relaxing and in one cell of its face, in CsS, S at 1.4 Å, Cs at 2.1 Å, S at 2.4 Å", "CuAl₂ ends, before relaxing and in one cell of its face, in Al₂, Al at 1.3 Å, Cu₂ at 2.1 Å, Al at 2.9 Å"], "other_endings": ["in the same DFT with CuAl₂ ending in Al, Cu₂ at 0.8 Å, Al at 1.5 Å, Al₂ at 2.9 Å, which ranks 0.11 J/m² behind: electron barrier 1.66 eV, hole barrier 0.75 eV, dipole +1.26 eV and work of separation 0.56 J/m², with a bare work function of 4.41 eV for CuAl₂ and Al–S nearest across (its joined cell's furthest atom, of S, moved 1.05 Å; less sure, for the start of a reaction or of mixing)"], "bonding": "shortest distance across 2.26 Å (Al–S, the film's atom first); contacts within 1.17 times their covalent radii and 0.7 Å of both atoms' shortest: Al–S 4.4 per nm² at 2.26–2.44 Å, Al–Cs 5.0 per nm² at 3.66–4.27 Å", "structure": {"cell_A": [[0.0, 7.985, 0.0], [-20.057, 0.0, 0.0], [0.0, 0.0, 44.8]], "symbols": "Cs S S Cs S S Cs S S Cs Cs S S Cs S S Cs S S Cs Cs S S Cs S S Cs S S Cs Cs S S Cs S S Cs S S Cs Cs S S Cs S S Cs S S Cs Cs S S Cs S S Cs S S Cs Cs S S Cs S S Cs S S Cs Cs S S Cs S S Cs S S Cs Cs S S Cs S S Cs S S Cs Al Cu Cu Al Al Al Al Cu Cu Al Al Al Al Cu Cu Al Al Al Al Cu Cu Al Al Al Al Cu Cu Al Al Al Al Cu Cu Al Al Al Al Cu Cu Al Al Al Al Cu Cu Al Al Al Al Cu Cu Al Al Al Al Cu Cu Al Al Al Al Cu Cu Al Al Al Al Cu Cu Al Al Al Al Cu Cu Al Al Al Al Cu Cu Al Al Al Al Cu Cu Al Al Al Al Cu Cu Al Al Al Al Cu Cu Al Al Al Al Cu Cu Al Al Al Al Cu Cu Al Al Al Al Cu Cu Al Al Al Al Cu Cu Al Al Al Al Cu Cu Al Al Al Al Cu Cu Al Al Al Al Cu Cu Al Al Al", "substrate_atoms": 90, "positions_from_the_learned_potential_A": [[-13.04, 7.78, 6.65], [-9.72, 6.79, 6.7], [-10.87, 5.6, 7.94], [-9.91, 1.89, 8.51], [-13.25, 2.61, 8.9], [-11.41, 6.73, 9.62], [-8.05, 5.74, 9.77], [-7.18, 1.47, 10.54], [-8.52, 2.65, 11.63], [-11.86, 3.95, 11.93], [-10.65, 7.94, 12.78], [-7.31, 6.64, 13.08], [-8.64, 5.49, 14.19], [-7.68, 1.72, 14.86], [-11.0, 2.65, 15.17], [-9.23, 6.64, 15.82], [-12.55, 5.72, 16.13], [-11.59, 1.49, 16.8], [-12.92, 2.65, 17.91], [-9.58, 3.95, 18.21], [-8.37, 7.94, 19.06], [-11.63, 6.56, 19.36], [-12.95, 5.27, 20.32], [-12.27, 1.58, 21.17], [-9.03, 2.78, 21.26], [-7.1, 6.54, 21.88], [-10.44, 5.99, 22.65], [-9.23, 1.37, 22.77], [-11.17, 2.88, 26.09], [-7.43, 3.86, 24.06], [-6.36, 7.78, 6.65], [-3.03, 6.79, 6.7], [-4.19, 5.6, 7.94], [-3.22, 1.89, 8.51], [-6.56, 2.61, 8.9], [-4.72, 6.73, 9.62], [-1.37, 5.74, 9.77], [-0.49, 1.47, 10.54], [-1.84, 2.65, 11.63], [-5.18, 3.95, 11.93], [-3.97, 7.94, 12.78], [-0.62, 6.64, 13.08], [-1.95, 5.49, 14.19], [-1.0, 1.72, 14.86], [-4.31, 2.65, 15.17], [-2.54, 6.64, 15.82], [-5.86, 5.72, 16.13], [-4.91, 1.49, 16.8], [-6.24, 2.65, 17.91], [-2.89, 3.95, 18.21], [-1.68, 7.94, 19.06], [-5.0, 6.65, 19.34], [-6.33, 5.39, 20.34], [-5.63, 1.72, 21.29], [-2.34, 2.75, 21.2], [-0.37, 6.45, 21.88], [-3.76, 6.07, 22.54], [-2.46, 1.26, 22.63], [-4.23, 4.0, 25.34], [-0.98, 3.84, 24.08], [-19.73, 7.78, 6.65], [-16.4, 6.79, 6.7], [-17.56, 5.6, 7.94], [-16.59, 1.89, 8.51], [-19.93, 2.61, 8.9], [-18.09, 6.73, 9.62], [-14.74, 5.74, 9.77], [-13.86, 1.47, 10.54], [-15.21, 2.65, 11.63], [-18.55, 3.95, 11.93], [-17.34, 7.94, 12.78], [-13.99, 6.64, 13.08], [-15.32, 5.49, 14.19], [-14.37, 1.72, 14.86], [-17.69, 2.65, 15.17], [-15.91, 6.64, 15.82], [-19.23, 5.72, 16.13], [-18.28, 1.49, 16.8], [-19.61, 2.65, 17.91], [-16.26, 3.95, 18.21], [-15.05, 7.94, 19.06], [-18.32, 6.62, 19.37], [-19.64, 5.33, 20.33], [-18.97, 1.66, 21.41], [-15.68, 2.73, 21.18], [-13.76, 6.41, 21.85], [-17.15, 5.94, 22.72], [-15.69, 1.16, 22.53], [-18.19, 2.15, 25.32], [-13.96, 3.63, 23.87], [-3.04, 6.01, 38.15], [-0.53, 6.01, 37.71], [-1.78, 0.02, 37.63], [-1.78, 4.01, 36.93], [-1.8, 6.59, 35.56], [-4.27, 5.43, 35.56], [-1.78, 4.01, 34.22], [-1.78, 0.02, 33.47], [-0.53, 6.01, 33.44], [-3.03, 6.01, 32.68], [-0.58, 4.59, 31.36], [-3.02, 3.44, 31.33], [-3.06, 6.01, 29.98], [-0.54, 6.02, 29.33], [-1.82, 0.02, 29.28], [-1.75, 4.04, 28.31], [-1.73, 6.63, 27.14], [-4.18, 5.49, 27.07], [-8.05, 6.01, 38.15], [-5.54, 6.01, 37.71], [-6.8, 0.02, 37.63], [-6.8, 4.01, 36.93], [-6.81, 6.59, 35.56], [-9.29, 5.43, 35.56], [-6.79, 4.01, 34.22], [-6.79, 0.02, 33.47], [-5.54, 6.01, 33.44], [-8.05, 6.01, 32.68], [-5.56, 4.59, 31.33], [-8.01, 3.45, 31.36], [-8.03, 6.0, 29.95], [-5.53, 6.01, 29.22], [-6.76, 0.04, 29.27], [-6.79, 4.0, 28.34], [-6.83, 6.66, 27.15], [-9.23, 5.48, 27.15], [-5.54, 2.02, 38.15], [-3.04, 2.01, 37.71], [-4.29, 4.01, 37.63], [-4.29, 0.02, 36.93], [-4.31, 2.6, 35.56], [-6.78, 1.44, 35.56], [-4.29, 0.02, 34.22], [-4.29, 4.01, 33.47], [-3.03, 2.02, 33.44], [-5.54, 2.02, 32.68], [-3.08, 0.62, 31.35], [-5.49, 7.42, 31.35], [-5.5, 2.01, 29.98], [-3.04, 2.04, 29.19], [-4.29, 4.02, 29.16], [-4.27, 0.02, 28.24], [-4.42, 2.54, 27.08], [-6.82, 1.38, 27.14], [-13.06, 6.01, 38.15], [-10.56, 6.01, 37.71], [-11.81, 0.02, 37.63], [-11.81, 4.01, 36.93], [-11.83, 6.59, 35.56], [-14.3, 5.43, 35.56], [-11.81, 4.01, 34.22], [-11.81, 0.02, 33.47], [-10.56, 6.01, 33.44], [-13.06, 6.01, 32.68], [-10.59, 4.6, 31.36], [-13.02, 3.43, 31.37], [-13.04, 6.02, 29.94], [-10.57, 5.98, 29.25], [-11.76, 0.03, 29.2], [-11.82, 3.97, 28.19], [-11.78, 6.55, 27.08], [-14.28, 5.39, 27.19], [-10.56, 2.02, 38.15], [-8.05, 2.01, 37.71], [-9.3, 4.01, 37.63], [-9.3, 0.02, 36.93], [-9.32, 2.6, 35.56], [-11.79, 1.44, 35.56], [-9.3, 0.02, 34.22], [-9.3, 4.01, 33.47], [-8.05, 2.02, 33.44], [-10.55, 2.02, 32.68], [-8.09, 0.58, 31.37], [-10.52, 7.42, 31.34], [-10.59, 2.05, 29.96], [-8.05, 2.01, 29.34], [-9.31, 4.01, 29.23], [-9.25, 0.01, 28.37], [-9.13, 2.66, 27.15], [-12.29, 1.11, 27.0], [-18.08, 6.01, 38.15], [-15.57, 6.01, 37.71], [-16.82, 0.02, 37.63], [-16.82, 4.01, 36.93], [-16.84, 6.59, 35.56], [-19.31, 5.43, 35.56], [-16.82, 4.01, 34.22], [-16.82, 0.02, 33.47], [-15.57, 6.01, 33.44], [-18.08, 6.01, 32.68], [-15.62, 4.58, 31.37], [-18.05, 3.43, 31.33], [-18.09, 6.03, 29.96], [-15.58, 6.0, 29.3], [-16.86, 0.02, 29.18], [-16.81, 4.01, 28.41], [-16.75, 6.54, 27.09], [-19.28, 5.52, 27.19], [-15.57, 2.02, 38.15], [-13.06, 2.01, 37.71], [-14.32, 4.01, 37.63], [-14.32, 0.02, 36.93], [-14.33, 2.6, 35.56], [-16.81, 1.44, 35.56], [-14.31, 0.02, 34.22], [-14.32, 4.01, 33.47], [-13.06, 2.02, 33.44], [-15.57, 2.02, 32.68], [-13.08, 0.59, 31.33], [-15.54, 7.43, 31.35], [-15.58, 2.0, 30.0], [-13.05, 2.01, 29.26], [-14.29, 4.01, 29.3], [-14.39, 0.0, 28.39], [-14.59, 2.6, 27.31], [-16.88, 1.35, 26.97], [-0.53, 2.02, 38.15], [-18.08, 2.01, 37.71], [-19.33, 4.01, 37.63], [-19.33, 0.02, 36.93], [-19.35, 2.6, 35.56], [-1.76, 1.44, 35.56], [-19.33, 0.02, 34.22], [-19.33, 4.01, 33.47], [-18.08, 2.02, 33.44], [-0.53, 2.02, 32.68], [-18.11, 0.61, 31.33], [-0.49, 7.45, 31.37], [-0.58, 2.05, 29.99], [-18.11, 2.02, 29.2], [-19.33, 4.02, 29.21], [-19.42, 0.05, 28.42], [-19.47, 2.63, 27.12], [-1.75, 1.35, 27.15]], "relaxed_positions_A": [[-13.04, 7.78, 6.65], [-9.72, 6.79, 6.7], [-10.87, 5.6, 7.94], [-9.91, 1.89, 8.51], [-13.25, 2.61, 8.9], [-11.41, 6.73, 9.62], [-8.05, 5.74, 9.77], [-7.18, 1.47, 10.54], [-8.52, 2.65, 11.63], [-11.86, 3.95, 11.93], [-10.65, 7.94, 12.78], [-7.31, 6.64, 13.08], [-8.64, 5.49, 14.19], [-7.68, 1.72, 14.86], [-11.0, 2.65, 15.17], [-9.23, 6.64, 15.82], [-12.55, 5.72, 16.13], [-11.59, 1.49, 16.8], [-12.92, 2.65, 17.91], [-9.58, 3.95, 18.21], [-8.37, 7.94, 19.06], [-11.59, 6.54, 19.42], [-12.99, 5.34, 20.36], [-12.25, 1.57, 21.12], [-9.06, 2.78, 21.3], [-7.11, 6.56, 21.91], [-10.42, 6.01, 22.73], [-9.22, 1.34, 22.78], [-11.13, 2.96, 26.09], [-7.37, 3.85, 24.02], [-6.36, 7.78, 6.65], [-3.03, 6.79, 6.7], [-4.19, 5.6, 7.94], [-3.22, 1.89, 8.51], [-6.56, 2.61, 8.9], [-4.72, 6.73, 9.62], [-1.37, 5.74, 9.77], [-0.49, 1.47, 10.54], [-1.84, 2.65, 11.63], [-5.18, 3.95, 11.93], [-3.97, 7.94, 12.78], [-0.62, 6.64, 13.08], [-1.95, 5.49, 14.19], [-1.0, 1.72, 14.86], [-4.31, 2.65, 15.17], [-2.54, 6.64, 15.82], [-5.86, 5.72, 16.13], [-4.91, 1.49, 16.8], [-6.24, 2.65, 17.91], [-2.89, 3.95, 18.21], [-1.68, 7.94, 19.06], [-4.98, 6.64, 19.37], [-6.35, 5.42, 20.36], [-5.64, 1.71, 21.26], [-2.37, 2.74, 21.22], [-0.36, 6.47, 21.94], [-3.76, 6.04, 22.56], [-2.45, 1.2, 22.59], [-4.21, 3.97, 25.35], [-0.95, 3.79, 24.05], [-19.73, 7.78, 6.65], [-16.4, 6.79, 6.7], [-17.56, 5.6, 7.94], [-16.59, 1.89, 8.51], [-19.93, 2.61, 8.9], [-18.09, 6.73, 9.62], [-14.74, 5.74, 9.77], [-13.86, 1.47, 10.54], [-15.21, 2.65, 11.63], [-18.55, 3.95, 11.93], [-17.34, 7.94, 12.78], [-13.99, 6.64, 13.08], [-15.32, 5.49, 14.19], [-14.37, 1.72, 14.86], [-17.69, 2.65, 15.17], [-15.91, 6.64, 15.82], [-19.23, 5.72, 16.13], [-18.28, 1.49, 16.8], [-19.61, 2.65, 17.91], [-16.26, 3.95, 18.21], [-15.05, 7.94, 19.06], [-18.27, 6.61, 19.43], [-19.66, 5.38, 20.35], [-18.99, 1.66, 21.37], [-15.71, 2.72, 21.22], [-13.76, 6.46, 21.92], [-17.12, 5.9, 22.76], [-15.7, 1.14, 22.55], [-18.15, 2.18, 25.36], [-13.87, 3.62, 23.82], [-3.04, 6.0, 38.18], [-0.53, 6.0, 37.74], [-1.78, 0.01, 37.66], [-1.78, 4.0, 36.96], [-1.8, 6.58, 35.59], [-4.27, 5.42, 35.59], [-1.78, 4.0, 34.25], [-1.78, 0.01, 33.5], [-0.53, 6.0, 33.47], [-3.03, 6.0, 32.71], [-0.58, 4.58, 31.39], [-3.02, 3.43, 31.34], [-3.06, 5.99, 29.97], [-0.53, 6.01, 29.37], [-1.82, 0.0, 29.3], [-1.72, 4.03, 28.26], [-1.73, 6.63, 27.14], [-4.14, 5.46, 27.07], [-8.05, 6.0, 38.18], [-5.54, 6.0, 37.74], [-6.8, 0.01, 37.66], [-6.8, 4.0, 36.96], [-6.81, 6.58, 35.59], [-9.29, 5.42, 35.59], [-6.79, 4.0, 34.25], [-6.79, 0.01, 33.5], [-5.54, 6.0, 33.47], [-8.05, 6.0, 32.71], [-5.57, 4.58, 31.34], [-8.01, 3.43, 31.39], [-8.03, 5.99, 29.94], [-5.53, 5.99, 29.19], [-6.76, 0.02, 29.27], [-6.83, 3.98, 28.27], [-6.84, 6.67, 27.1], [-9.21, 5.48, 27.17], [-5.54, 2.01, 38.18], [-3.04, 2.0, 37.74], [-4.29, 4.0, 37.66], [-4.29, 0.01, 36.96], [-4.31, 2.58, 35.59], [-6.78, 1.43, 35.59], [-4.29, 0.01, 34.25], [-4.29, 4.0, 33.5], [-3.03, 2.01, 33.47], [-5.54, 2.01, 32.71], [-3.1, 0.61, 31.37], [-5.5, 7.4, 31.36], [-5.5, 2.0, 29.96], [-3.02, 2.04, 29.21], [-4.29, 4.0, 29.15], [-4.26, 0.0, 28.18], [-4.41, 2.52, 27.08], [-6.81, 1.34, 27.1], [-13.06, 6.0, 38.18], [-10.56, 6.0, 37.74], [-11.81, 0.01, 37.66], [-11.81, 4.0, 36.96], [-11.83, 6.58, 35.59], [-14.3, 5.42, 35.59], [-11.81, 4.0, 34.25], [-11.81, 0.01, 33.5], [-10.56, 6.0, 33.47], [-13.06, 6.0, 32.71], [-10.59, 4.59, 31.38], [-13.01, 3.42, 31.39], [-13.04, 6.03, 29.95], [-10.57, 5.98, 29.26], [-11.77, 0.02, 29.19], [-11.81, 3.98, 28.2], [-11.79, 6.56, 27.02], [-14.29, 5.39, 27.15], [-10.56, 2.01, 38.18], [-8.05, 2.0, 37.74], [-9.3, 4.0, 37.66], [-9.3, 0.01, 36.96], [-9.32, 2.58, 35.59], [-11.79, 1.43, 35.59], [-9.3, 0.01, 34.25], [-9.3, 4.0, 33.5], [-8.05, 2.01, 33.47], [-10.55, 2.01, 32.71], [-8.09, 0.57, 31.39], [-10.53, 7.42, 31.35], [-10.58, 2.03, 29.96], [-8.04, 1.99, 29.37], [-9.31, 3.99, 29.24], [-9.24, 0.01, 28.31], [-9.12, 2.61, 27.17], [-12.2, 1.15, 27.0], [-18.08, 6.0, 38.18], [-15.57, 6.0, 37.74], [-16.82, 0.01, 37.66], [-16.82, 4.0, 36.96], [-16.84, 6.58, 35.59], [-19.31, 5.42, 35.59], [-16.82, 4.0, 34.25], [-16.82, 0.01, 33.5], [-15.57, 6.0, 33.47], [-18.08, 6.0, 32.71], [-15.64, 4.58, 31.39], [-18.05, 3.41, 31.36], [-18.08, 6.01, 29.98], [-15.57, 6.0, 29.32], [-16.86, 0.01, 29.16], [-16.79, 4.01, 28.36], [-16.78, 6.53, 27.07], [-19.29, 5.5, 27.18], [-15.57, 2.01, 38.18], [-13.06, 2.0, 37.74], [-14.32, 4.0, 37.66], [-14.32, 0.01, 36.96], [-14.33, 2.58, 35.59], [-16.81, 1.43, 35.59], [-14.31, 0.01, 34.25], [-14.32, 4.0, 33.5], [-13.06, 2.01, 33.47], [-15.57, 2.01, 32.71], [-13.09, 0.59, 31.36], [-15.54, 7.41, 31.37], [-15.57, 1.98, 29.98], [-13.06, 2.0, 29.26], [-14.29, 4.01, 29.31], [-14.39, -0.01, 28.29], [-14.54, 2.61, 27.27], [-16.81, 1.36, 26.99], [-0.53, 2.01, 38.18], [-18.08, 2.0, 37.74], [-19.33, 4.0, 37.66], [-19.33, 0.01, 36.96], [-19.35, 2.58, 35.59], [-1.76, 1.43, 35.59], [-19.33, 0.01, 34.25], [-19.33, 4.0, 33.5], [-18.08, 2.01, 33.47], [-0.53, 2.01, 32.71], [-18.11, 0.61, 31.35], [-0.48, 7.44, 31.39], [-0.57, 2.04, 29.98], [-18.09, 2.01, 29.22], [-19.32, 4.01, 29.22], [-19.42, 0.03, 28.39], [-19.48, 2.61, 27.14], [-1.73, 1.33, 27.15]], "largest_force_eV_per_A": 0.026}, "notes_on_the_results": {"warnings": ["The joined cell has rearranged, moving an atom of S in Cs₂S₃ by 2.0 Å, and another search could end elsewhere.", "The crystals have begun to react or mix, and the values include that. These atoms have lost at least half of their shortest bonds to their own crystal, and are bonded to the other: 3 S of Cs₂S₃ (from S to Al)."]}, "run_times": ["structure search with the learned potential PET-MAD and D3 (234 atoms): 619 s on 16 vCPUs (AMD EPYC).", "r²SCAN+rVV10 potentials and edges of a bulk crystal in our DFT code (10 atoms): 7 s on 16 vCPUs (AMD EPYC).", "HSE06 band edges of a bulk crystal in our DFT code (10 atoms): 14 s on 16 vCPUs (AMD EPYC).", "r²SCAN+rVV10 relaxation of a slab in our DFT code, 5 runs (90 to 234 atoms): 118 to 988 s each on 16 vCPUs (Intel Xeon).", "r²SCAN+rVV10 single point of a slab in our DFT code, 5 runs (90 to 234 atoms): 104 to 461 s each on 16 vCPUs (AMD EPYC, Intel Xeon)."]}